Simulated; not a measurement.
{"formula": "La2Pd2Ge", "space_group": "Immm", "property": "plasma frequency and Fermi velocity", "method": {"name": "r²SCAN", "program": "The DFT code and BoltzTraP2 26.3.1", "known_error": "In our tests on 28 metals, its plasma frequencies missed the measured ones by 13% in the median and were mostly too high, most of all in the magnets Fe and FeSn, at 1.7 and 2.6 times the measured."}, "notes": ["BoltzTraP2 interpolated the bands from 1976 irreducible k-points. The sums over the Fermi surface are at 300 K, without spin–orbit coupling. The plasma frequency is Drude's, unscreened. All electrons are taken to have one mean free path λ, which isn't calculated. Correlations that make electrons heavier are left out."], "structure": {"cell": {"a": 4.64, "b": 5.752, "c": 8.519}, "sites": [["La", "4i", 0, 0, 0.2985], ["Pd", "4g", 0, 0.2617, 0], ["Ge", "2b", 0, 0.5, 0.5]], "relaxed_in": "r²SCAN", "starting_structure": "a guess, made by putting other elements into a known structure and scaling its cell"}, "values": {"plasma_frequency_eV": 2.47, "rms_fermi_velocity_1e5_m_per_s": 4.53, "resistivity_times_mean_free_path_1e-16_ohm_m2": 38.5, "lowest_plasma_frequency_eV": 2.19, "highest_plasma_frequency_eV": 2.82, "resistivity_times_mean_free_path_along_best_axis_1e-16_ohm_m2": 31.9, "resistivity_times_mean_free_path_along_worst_axis_1e-16_ohm_m2": 47.0}, "ground_state": {"method": "r²SCAN", "program": "dft", "energy_above_hull_meV_per_atom": 38, "magnetic_order": "none"}, "notes_on_the_results": {"notes": ["The plasma frequency is 2.82 eV along a, 2.36 along c and 2.19 along b, with a root mean square of 2.47. On their own k-mesh, these sums have 0.26 states per eV and atom at the Fermi level.", "The resistivity times λ is 31.9 × 10⁻¹⁶ Ω m² along a, 39.3 along c and 47.0 along b, with a harmonic mean of 38.5."]}, "run_times": {"this_property": ["r²SCAN single point with band energies, 2 runs (5 atoms, 540 k-points): 16 s (bands at 115 k-points) and 45 s (bands at 283 k-points) on 4 vCPUs (Intel Xeon).", "r²SCAN single point with band energies, 5 runs (5 atoms, 540 k-points): from 8 s (bands at 320 k-points) to 17 s (bands at 1,976 k-points) on 16 vCPUs (AMD EPYC), summing to 53 s.", "BoltzTraP2, band interpolation and Boltzmann transport, 4 runs (5 atoms, 4 bands): from 4 s (115 irreducible k-points) to 22 s (1,976 irreducible k-points) on 4 vCPUs (AMD EPYC), summing to 37 s.", "Together these used 21 vCPU-minutes."]}}